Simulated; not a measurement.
{"formula": "Y4TiIr5", "space_group": "P4/mmm", "property": "Bader charges", "method": {"name": "r²SCAN, with Bader's analysis of the density", "program": "our DFT code", "known_error": "In our tests on over 100 crystals, our DFT code's and VASP's mean charges of an element differed by 0.01 e in the median, and by about 0.3 e at most, in perchlorates, where our DFT code's match a calculation with all the electrons."}, "notes": ["Sites are numbered by element in the order of the structure's list, and are given only where an element's atoms differ by 0.05 e or more.", "A Bader charge is not an oxidation state: in a salt it's usually smaller, and in an alloy it also counts how the atoms share the space.", "Our own script averages the atoms' charges, and gives any maximum of the density on a bond between two like atoms of a non-metal or metalloid to those atoms.", "Electrons between the atoms, as in an electride, count as an atom's unless the density has a maximum there.", "The values leave out spin–orbit coupling."], "values": {"mean_charges_e": {"Y": 1.67, "Ti": 1.61, "Ir": -1.66}, "charges_of_unlike_sites_e": {"Ir1": -1.68, "Ir2": -1.6, "Ir3": -1.71}, "mean_basin_volumes_Å3": {"Y": 13.6, "Ti": 9.2, "Ir": 25.0}}, "structure": {"cell": {"a": 3.253, "c": 17.808}, "sites": [["Y", "2g", 0, 0, 0.193], ["Y", "2g", 0, 0, 0.3976], ["Ti", "1a", 0, 0, 0], ["Ir", "1d", 0.5, 0.5, 0.5], ["Ir", "2h", 0.5, 0.5, 0.0803], ["Ir", "2h", 0.5, 0.5, 0.2936]], "relaxed_in": "r²SCAN", "starting_structure": "a guess, made by putting other elements into a known structure and scaling its cell"}, "ground_state": {"method": "r²SCAN", "program": "our DFT code", "energy_above_hull_meV_per_atom": 90, "magnetic_order": "none"}, "run_times": {"this_property": ["Our DFT code, r²SCAN single point with Bader charges (10 atoms, 484 k-points): 24 s on 4 vCPUs (AMD EPYC)."]}}